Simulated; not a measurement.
{"what": "One H atom of 25 eV hits bare α-quartz SiO₂(0001), closed by siloxane bridges, along the normal, as an ion from a plasma would", "aimed_at": "a point 0.1 Å from the highest Si atom", "series": "Other records change one of the energy, the projectile, the angle, the aim and the surface.", "method": "Born–Oppenheimer dynamics on r²SCAN forces from plane-wave PAW DFT in VASP, at a cutoff of 400 eV, with the PAW files Si_GW, O_GW_new and H_GW, the Γ point, Gaussian smearing of 0.08 eV and no dipole correction. Our script moved the atoms by velocity Verlet, with a varying time step. The slab was relaxed in r²SCAN, to forces of 0.03 eV/Å, and starts at rest, with no thermal or zero-point motion. The H arrives as a neutral atom with 25 eV far from the surface, and stands for an ion that has been neutralised on its way in. It starts spin-polarised, and the total spin is free to change. The atoms at the slab's back are on weak springs, with friction and a mass of at least 16 daltons, so that they take up the shock as a deep solid would. Atoms over 4.8 Å to the side of the first contact have a weaker friction, which takes up what would have spread sideways, unless the projectile has touched them or they're off their sites. Spin-polarised states are tried as atoms come loose. They're also tried every 70 steps while a bond is broken. If a trial's state is lower, and the atom or group that gains the moment is loose, that gets the difference back as motion, having been pulled back by too high a state. Otherwise the difference is lost. Whatever comes clear of the slab is taken out of the cell, and its energy is corrected for the rest of its way by calculating it and the slab apart. The run ends 60 fs after the last atom had 1 eV or was on its way out, or at a limit of time or steps. It goes on for up to 510 fs after the hardest collision while a halogen, or a projectile heavier than He, is driven in and most of the energy is potential, since it may then rebound. If a bond has changed, an atom other than H is over 2 Å from its place, or the slab has gained or lost an atom, it's then relaxed with its back held, which is a sudden quench. Any fall to another spin state that VASP made by itself, between trials, counts in the total's error.", "surface": "The slab was cut from the bulk crystal, with five planes of Si. Its lowest layers are held at the bulk's places, and their cut bonds are capped with OH. Its top was annealed with the learned potential PET-MAD-S 1.6, and r²SCAN+rVV10 then chose among several forms. Its highest filled level lies at its back. The cell is Si₃₅O₇₇H₁₄, over 144 Å², and 7.9 Å thick. Here only 49 atoms count as its back, and the rest are free.", "known_errors": "This is one trajectory, and no yield or mean. The first collision changes smoothly with the aim and the energy, but what leaves and what damage stays can change wholly with a shift of a few tenths of an Å, as a real surface's vibrations would bring. The surface is undamaged, where one under a plasma is soon disordered. The electrons stay in their ground state, so an ion's neutralisation energy and any heating of the electrons are left out. Along the part of its path that lies no more than 1 Å outside the slab, Lindhard and Scharff's formula puts the projectile's loss to them at 0.6 eV (2% of its energy), which is only a rough guide for so slow an atom, and ignores the slab's gap, which should lessen it. The usual cells' sizes and frictions were tested with the learned potential NEP89 and a ZBL repulsion, on 780 impacts of Ar at 25 to 75 eV on 13 surfaces, against cells of about 800 to 1,500 atoms, which for the amorphous ones were wider but no deeper. The projectile's fate was the same in 97%, and the energy that it kept differed by a mean 0.4% of the impact's. Where either cell lost an atom off its top, both lost as many in about 70%. The counts of broken bonds differed by 28% of their mean. This sort of impact hasn't been checked against measurements.", "depths": "Depths count down from the host's top, which is the highest atom of its own elements in the slab at rest, outside any loose molecule, and are negative above that. Bonds are judged by distance.", "first_atoms_near_the_line_of_flight_in_r²SCAN": [{"atom": "O", "depth_Å": 0.0, "off_the_line_by_Å": 1.57, "bonded_to": "2 Si", "its_shortest_bond_Å": 1.61, "Bader_charge_e": -1.6}, {"atom": "O", "depth_Å": 0.06, "off_the_line_by_Å": 1.51, "bonded_to": "2 Si", "its_shortest_bond_Å": 1.6, "Bader_charge_e": -1.6}, {"atom": "Si", "depth_Å": 0.63, "off_the_line_by_Å": 0.1, "bonded_to": "4 O", "its_shortest_bond_Å": 1.61, "Bader_charge_e": 3.21}, {"atom": "O", "depth_Å": 0.24, "off_the_line_by_Å": 1.47, "bonded_to": "2 Si", "its_shortest_bond_Å": 1.61, "Bader_charge_e": -1.61}], "outcome_in_r²SCAN": "The H is reflected, and keeps 22.24 eV (88.9% of its energy). Nothing else leaves within 80 fs. No bond is left broken or new.", "the_trajectory_in_r²SCAN": {"fs": 80, "steps": 100, "the_projectile's_greatest_depth_Å": -0.06, "its_closest_approaches_Å": {"O": 1.42, "Si": 0.71}, "what_came_clear": [{"what": "H", "through": "the top", "clear_after_fs": 9, "kinetic_energy_far_away_eV": 22.24, "degrees_from_the_normal": 20, "turned_by_degrees": 160, "cost_of_the_rest_of_its_way_when_taken_out_eV": 0.02}], "greatest_kinetic_energy_of_one_of_the_slab's_atoms_eV": {"Si": {"in_the_trajectory": 2.45, "from_a_head-on_collision_of_two_free_atoms": 3.34}, "O": {"in_the_trajectory": 1.07, "from_a_head-on_collision_of_two_free_atoms": 5.58}}, "where_the_energy_is_at_the_end_eV": {"the_motion_of_all_that_left": 22.24, "the_motion_of_all_that_stayed": 1.22, "potential_energy": 1.23, "taken_up_by_friction": 0.17, "lost_in_changes_of_electronic_state": 0.0, "lost_by_the_total's_error": 0.14}, "some_steps": {"columns": ["fs", "the projectile's depth, Å", "its kinetic energy, eV", "its nearest atom, Å", "the slab's kinetic energy, eV", "the potential energy, eV"], "rows": [[0.1, -2.41, 25.02, "O 2.87", 0.0, -0.02], [1.0, -1.78, 24.89, "O 2.37", 0.0, 0.09], [2.0, -1.15, 24.24, "Si 1.79", 0.0, 0.71], [2.9, -0.54, 20.73, "Si 1.18", 0.01, 4.17], [4.1, -0.06, 0.56, "Si 0.71", 0.79, 23.68], [4.6, -0.18, 9.97, "Si 0.87", 1.95, 12.91], [5.8, -0.77, 20.57, "O 1.54", 2.52, 1.81], [6.8, -1.36, 21.85, "O 1.89", 2.33, 0.72], [7.7, -1.95, 22.19, "O 2.36", 2.06, 0.67], [8.7, -2.54, 22.25, "O 2.90", 1.75, 0.94], [50.2, null, null, null, 1.4, 1.2]]}}, "the_hardest_collision": {"about": "The step with the greatest force on the projectile, before anything had left. Its potential energy counts from the slab at rest and the projectile far away, and is a single point in each method on r²SCAN's structures.", "fs": 4.1, "depth_Å": -0.06, "nearest_atom": "Si", "distance_Å": 0.71, "r²SCAN_force_eV_per_Å": 92.9, "the_projectile's_kinetic_energy_eV": 0.56, "potential_energy_eV": {"r²SCAN": 23.68, "r²SCAN+rVV10": 23.66, "PBEsol": 23.45, "RPBE": 23.86}, "the_methods'_spread": "0.41 eV, which is 2% of the impact's energy"}, "starting_structure": {"about": "36 atoms at and beneath the first contact, relaxed in r²SCAN. All places are in Cartesian Å, with x and y from the aim, and z from the host's top. The line of flight crosses x = y = 0 at z = -0.63.", "cell": [[6.439, 11.153, 0.0], [-12.878, 0.0, 0.0], [0.0, 0.0, 21.9]], "r²SCAN_gap_on_these_k-points_eV": 6.5, "atoms": ["O -1.55 0.26 0.00", "O 3.05 -1.33 0.00", "O 2.13 3.45 0.00", "O -0.63 -4.52 0.00", "O 0.44 -1.45 -0.06", "O -0.49 3.33 -0.06", "O -4.16 0.15 -0.06", "O 4.11 1.74 -0.06", "O 0.95 1.12 -0.24", "O -2.74 -2.06 -0.24", "O 1.86 -3.66 -0.24", "O -3.65 2.72 -0.24", "Si -0.09 -0.03 -0.63", "Si 3.59 3.15 -0.63", "Si 1.78 -2.10 -0.64", "Si 0.86 2.68 -0.64", "Si -2.82 -0.50 -0.64", "Si 4.51 -1.63 -0.64", "O -0.23 -0.13 -2.25", "O 3.45 3.06 -2.25", "O 4.37 -1.72 -2.25", "O 1.82 -1.94 -2.27", "O -2.78 -0.34 -2.27", "O 0.90 2.85 -2.27", "Si -1.48 -0.44 -3.23", "Si 2.20 2.74 -3.23", "Si 3.12 -2.04 -3.23", "O -1.49 -1.93 -3.86", "O 2.19 1.26 -3.86", "O -2.41 2.85 -3.86", "O -1.39 0.56 -4.49", "O 3.21 -1.03 -4.49", "Si -1.80 2.00 -5.09", "Si 2.80 0.41 -5.09", "Si -0.88 -2.78 -5.09", "O 0.39 -1.98 -5.70"]}, "run_times": ["r²SCAN relaxation in VASP (126 atoms): 1,041 s on 32 vCPUs (AMD EPYC).", "single points of a free atom or molecule in VASP, in several spin states (r²SCAN) (1 atoms): 30 s on 16 vCPUs (AMD EPYC).", "a leg of a r²SCAN trajectory in VASP, 2 runs (127 atoms): 735 to 7,257 s each on 32 vCPUs (AMD EPYC).", "single points in VASP (r²SCAN, r²SCAN+rVV10, PBEsol, RPBE), 2 runs (126 to 127 atoms): 243 to 353 s each on 32 vCPUs (AMD EPYC).", "single points of a free atom or molecule in VASP, in several spin states (r²SCAN, r²SCAN+rVV10, PBEsol, RPBE) (1 atoms): 65 s on 16 vCPUs (AMD EPYC).", "r²SCAN single point in VASP, with Bader's charges by critic2 (126 atoms): 209 s on 32 vCPUs (Intel Xeon)."]}